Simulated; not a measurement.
{"title": "Br dissolved in IrSi, between its sites and at its vacancies", "series": ["Br in silicides, at vacancies", "Br in silicides, between the sites", "Light impurities in IrSi, at Ir vacancies", "Light impurities in IrSi, at Si vacancies", "Light impurities in IrSi, between the sites"], "method": "Plane-wave PAW DFT in VASP 6.6.1, in a neutral periodic cell of the ideal crystal, of fixed size, with no spin–orbit coupling. The supercells have no spin, though PBEsol tested the guest's main structures for a moment. The learned potentials PET-OMat-S 1.0 and PET-MAD-S 1.6 proposed structures and shaped the optimiser's steps, and give none of the values. r²SCAN relaxed them with quicker settings: a coarse 2×2×2 k-mesh, a smearing of 0.2 eV, a cutoff of 400 eV, and softer PAW datasets, some with fewer semicore shells. Those also gave the guest's force constants, by central differences with the host held still. Its final energies are single points at 500 eV, with the recommended or harder datasets, on a 5×5×5 mesh in the coarse mesh's density (Harris's energy), extrapolated from a smearing of 0.1 eV to none. For those each structure was given any symmetry that it had within 0.1 Å, and stretched to those datasets' lattice, which was relaxed at 800 eV. r²SCAN+rVV10, PBEsol and RPBE gave single points at those structures on the coarse mesh, stretched to each one's own lattice (for r²SCAN+rVV10 only to first order, by the pressure), and take r²SCAN's correction for the mesh and its force constants. Each relaxed its own gases and elements.", "search": "Each potential relaxed the guest from starts all over the crystal and within 2.8 Å of each vacancy, and shook the lowest forms. Forms with a neighbour of another element in the vacancy, and the guest at that neighbour's site, were also sought. r²SCAN screened the unlike low ones by single points, and relaxed the likeliest. A lower form can be missed, and the guest meets no other defect or guest. Twenty random cases were searched again, harder and from another seed but with the same potentials. They gave no lower interstitial, and one trap that was 0.04 eV lower. ", "definitions": "A solution energy is that of putting one guest atom in the crystal, in the lowest form found, and is positive where that costs energy. It's static unless it has the zero-point energies, of the guest and the gas alone. At a vacancy the guest may take the empty site or lie beside it, and the removed atom joins its own pure element (face-centred cubic Ir; diamond-cubic Si), so those energies are lower in a crystal that is poor in that element, and the sites are not for one equilibrium. A binding energy is that gained when an interstitial guest meets a vacancy that is already there. A solubility is the guests per host atom in equilibrium with 1 bar of each named gas, for an ideal gas and guests that don't meet. Above about −2 it only says how far the guest's activity must fall for the solution to be dilute, and any compound that the guest forms with the host would cap it. Values at a temperature count the guest's own harmonic vibrations and its equivalent places, but not the host's vibrations, expansion, melting or changes of phase, which can be worth a decade or two. A relaxation volume is the defect's swelling of the crystal at a fixed shape: the rise in the cell's pressure times its volume, over the bulk modulus for an even scaling of the perfect crystal. A free crystal's can differ much where the crystal is anisotropic or its atoms shift under pressure, and a small one even in sign. The strain energy is roughly what the even swelling would release, and hasn't been taken off.", "known_errors": "We found no sound measurement for this sort of guest and host, so these values are unchecked. In tests, a still finer mesh moved solution and binding energies by up to 0.07 eV (6%) in eight cases, harder datasets at 600 eV by up to 0.04 eV (1%) in six, and a self-consistent density moved five solution energies by up to 0.03 eV (1%). Seventeen metals' vacancies were within 3% of a second program's. The fine mesh's own correction can be 0.6 eV (20 to 60%), so the other methods, which borrow it, aren't wholly independent. The cell's size wasn't tested. Relaxation volumes come from the coarse mesh, and were up to 12% off for five interstitials, and probably about 20% for copper's vacancy, though one doubtful test gave 50%.", "doubts": ["Some of these results are doubtful; see the notes after them."], "host": {"name": "IrSi", "structure": "MnP type", "space_group": "Pnma (62)", "r²SCAN lattice constants, Å": [5.548, 3.262, 6.273], "r²SCAN bulk modulus, under a uniform stretch with no relaxation, GPa": 263, "supercell": "96 sites, about 12 Å or more from their images", "formation energy, eV per atom": {"r²SCAN": -0.74, "r²SCAN+rVV10": -0.74, "PBEsol": -0.74, "RPBE": -0.68}, "r²SCAN mean Bader charges, e": {"Ir": -1.24, "Si": 1.24}}, "forms": {"as an interstitial": {"solution energy, eV": {"from Br₂ gas": {"static": {"r²SCAN": 5.82, "r²SCAN+rVV10": 5.73, "PBEsol": 5.58, "RPBE": 5.76}, "with zero-point energies": {"r²SCAN": 5.84, "r²SCAN+rVV10": 5.75, "PBEsol": 5.6, "RPBE": 5.78}}, "from HBr, leaving H₂": {"static": {"r²SCAN": 6.36, "r²SCAN+rVV10": 6.26, "PBEsol": 6.11, "RPBE": 6.24}, "with zero-point energies": {"r²SCAN": 6.36, "r²SCAN+rVV10": 6.27, "PBEsol": 6.11, "RPBE": 6.24}}}, "agreement": "r²SCAN, r²SCAN+rVV10, PBEsol and RPBE put the static solution energy from Br₂ gas from 5.58 to 5.82 eV, a spread of 4% of r²SCAN's value.", "log₁₀ of the solubility in this form": {"under Br₂": {"100 °C": {"r²SCAN": -83.5, "r²SCAN+rVV10": -82.3, "PBEsol": -80.3, "RPBE": -82.8}, "400 °C": {"r²SCAN": -48.1, "r²SCAN+rVV10": -47.5, "PBEsol": -46.5, "RPBE": -47.9}, "800 °C": {"r²SCAN": -31.7, "r²SCAN+rVV10": -31.3, "PBEsol": -30.8, "RPBE": -31.6}}, "under HBr and H₂": {"100 °C": {"r²SCAN": -91.1, "r²SCAN+rVV10": -89.9, "PBEsol": -87.8, "RPBE": -89.6}, "400 °C": {"r²SCAN": -52.6, "r²SCAN+rVV10": -51.9, "PBEsol": -50.9, "RPBE": -51.9}, "800 °C": {"r²SCAN": -34.6, "r²SCAN+rVV10": -34.2, "PBEsol": -33.7, "RPBE": -34.2}}}, "r²SCAN's lowest form": {"form": "The guest is on a site of Si, 0.14 Å from its centre. Site with no atom of its own within 0.7 Å: Si (2.6 Å from the guest). An atom of Si (3.2 Å from the guest) lies off the sites, or shares one. An atom of Si (3.7 Å from the guest) lies off the sites, or shares one.", "guest's nearest atoms' distances, Å": {"Ir": [2.52, 2.59, 2.6, 2.66, 2.69, 2.77], "Si": [2.88, 3.15, 3.25]}, "guest's Bader charge, e": -0.17, "guest's Bader volume, Å³": 16.9, "quanta of the guest's vibrations, meV": [20, 21, 24], "relaxation volume, Å³": 23.8, "strain energy of the fixed cell, eV": 0.34, "atoms around the guest (x y z from it, Å)": "Ir 0.94 -1.85 1.43; Ir -1.85 -0.15 -1.81; Ir 0.92 1.76 1.68; Ir 0.99 -0.34 -2.44; Ir -1.91 1.65 0.95; Ir -1.87 -1.85 0.88; Si 2.01 -1.89 -0.82; Si 2.40 1.37 -1.52; Si -0.33 3.23 0.04; Si -0.12 -3.43 -0.03; Si 2.62 -0.11 2.31"}, "other low forms": [{"static energy over that form, eV": {"r²SCAN": 0.03, "r²SCAN+rVV10": 0.03, "PBEsol": -0.04, "RPBE": -0.03}, "in r²SCAN": {"form": "The guest is on a site of Si, 0.14 Å from its centre. Site with no atom of its own within 0.7 Å: Si (2.6 Å from the guest). An atom of Si (3.4 Å from the guest) lies off the sites, or shares one. An atom of Si (3.5 Å from the guest) lies off the sites, or shares one.", "guest's nearest atoms' distances, Å": {"Ir": [2.57, 2.59, 2.61, 2.63, 2.71, 2.8], "Si": [2.87, 3.28]}, "guest's Bader charge, e": -0.16, "guest's Bader volume, Å³": 17.3, "quanta of the guest's vibrations, meV": [19, 20, 23], "relaxation volume, Å³": 23.5, "strain energy of the fixed cell, eV": 0.33, "atoms around the guest (x y z from it, Å)": "Ir -0.94 -1.88 -1.49; Ir 1.85 -0.20 1.80; Ir -0.93 1.77 -1.67; Ir -0.90 -0.50 2.42; Ir 1.89 1.69 -0.96; Ir 1.88 -1.87 -0.91; Si -2.01 -1.89 0.81; Si 0.30 3.27 -0.04; Si 0.13 -3.41 0.04; Si -2.03 1.49 2.33; Si -2.59 -0.08 -2.35"}}, {"static energy over that form, eV": {"r²SCAN": 0.06, "r²SCAN+rVV10": 0.08, "PBEsol": -0.23, "RPBE": -0.14}, "in r²SCAN": {"form": "The guest lies 1.07 Å from the nearest site, which is one of Ir. Sites with no atom of their own within 0.7 Å: Ir (1.1 Å from the guest), Si (1.4 Å from the guest). An atom of Si (2.5 Å from the guest) lies off the sites, or shares one. An atom of Ir (2.9 Å from the guest) lies off the sites, or shares one.", "guest's nearest atoms' distances, Å": {"Ir": [2.5, 2.69, 2.77, 2.91], "Si": [2.51, 2.83, 2.95, 3.03, 3.16]}, "guest's Bader charge, e": -0.33, "guest's Bader volume, Å³": 18.3, "quanta of the guest's vibrations, meV": [17, 20, 24], "relaxation volume, Å³": 28.4, "strain energy of the fixed cell, eV": 0.48, "atoms around the guest (x y z from it, Å)": "Ir -2.00 0.23 -1.48; Si -1.00 -0.03 2.31; Ir 0.68 1.80 1.88; Ir 0.71 -1.85 1.94; Si -0.63 -1.67 -2.19; Ir 1.64 -1.41 -1.94; Si -0.31 1.78 -2.33; Si 2.50 1.70 0.17; Si 2.64 -1.73 0.18; Si -3.01 -1.63 0.07; Si -3.03 1.63 0.19; Ir 0.78 3.27 -0.76"}}]}, "at the Ir vacancy": {"lone vacancy's formation energy, eV": {"r²SCAN": 1.85, "r²SCAN+rVV10": 1.92, "PBEsol": 1.81, "RPBE": 1.68}, "solution energy, with the making of the vacancy, eV": {"from Br₂ gas": {"static": {"r²SCAN": 4.26, "r²SCAN+rVV10": 4.14, "PBEsol": 3.89, "RPBE": 4.26}, "with zero-point energies": {"r²SCAN": 4.29, "r²SCAN+rVV10": 4.17, "PBEsol": 3.91, "RPBE": 4.29}}, "from HBr, leaving H₂": {"static": {"r²SCAN": 4.8, "r²SCAN+rVV10": 4.68, "PBEsol": 4.42, "RPBE": 4.74}, "with zero-point energies": {"r²SCAN": 4.81, "r²SCAN+rVV10": 4.68, "PBEsol": 4.42, "RPBE": 4.75}}}, "binding energy, eV": {"static": {"r²SCAN": 3.41, "r²SCAN+rVV10": 3.51, "PBEsol": 3.5, "RPBE": 3.18}, "with zero-point energies": {"r²SCAN": 3.4, "r²SCAN+rVV10": 3.5, "PBEsol": 3.49, "RPBE": 3.18}}, "agreement": "r²SCAN, r²SCAN+rVV10, PBEsol and RPBE put the static binding energy from 3.18 to 3.51 eV, a spread of 10% of r²SCAN's value.", "log₁₀ of the vacancies per host atom that would trap half of the guests": {"100 °C": {"r²SCAN": -45.7, "r²SCAN+rVV10": -47.0, "PBEsol": -47.0, "RPBE": -42.7}, "400 °C": {"r²SCAN": -25.0, "r²SCAN+rVV10": -25.8, "PBEsol": -25.9, "RPBE": -23.5}, "800 °C": {"r²SCAN": -15.5, "r²SCAN+rVV10": -16.0, "PBEsol": -16.1, "RPBE": -14.5}}, "in r²SCAN": {"form": "The guest is on a site of Ir, 0.59 Å from its centre.", "guest's nearest atoms' distances, Å": {"Si": [2.37, 2.37, 2.78, 2.84, 3.04, 3.04], "Ir": [2.45]}, "guest's Bader charge, e": -0.62, "guest's Bader volume, Å³": 19.1, "quanta of the guest's vibrations, meV": [22, 24, 27], "relaxation volume, Å³": 12.8, "strain energy of the fixed cell, eV": 0.1, "atoms around the guest (x y z from it, Å)": "Si -0.58 1.96 1.20; Si -0.58 -1.96 1.20; Ir -2.45 0.00 0.00; Si 1.72 0.00 2.18; Si -1.55 0.00 -2.38; Si 2.22 1.67 -1.25; Si 2.22 -1.67 -1.25; Ir 3.17 0.00 0.22; Ir 0.40 1.67 -2.93; Ir 0.40 -1.67 -2.93; Ir 0.47 -3.38 -0.39; Ir 0.47 3.38 -0.39"}}, "at the Si vacancy": {"lone vacancy's formation energy, eV": {"r²SCAN": 3.52, "r²SCAN+rVV10": 3.64, "PBEsol": 3.63, "RPBE": 3.22}, "solution energy, with the making of the vacancy, eV": {"from Br₂ gas": {"static": {"r²SCAN": 4.04, "r²SCAN+rVV10": 3.92, "PBEsol": 3.89, "RPBE": 4.19}, "with zero-point energies": {"r²SCAN": 4.06, "r²SCAN+rVV10": 3.94, "PBEsol": 3.92, "RPBE": 4.21}}, "from HBr, leaving H₂": {"static": {"r²SCAN": 4.58, "r²SCAN+rVV10": 4.46, "PBEsol": 4.43, "RPBE": 4.67}, "with zero-point energies": {"r²SCAN": 4.59, "r²SCAN+rVV10": 4.46, "PBEsol": 4.43, "RPBE": 4.67}}}, "binding energy, eV": {"static": {"r²SCAN": 5.29, "r²SCAN+rVV10": 5.45, "PBEsol": 5.31, "RPBE": 4.79}, "with zero-point energies": {"r²SCAN": 5.29, "r²SCAN+rVV10": 5.46, "PBEsol": 5.31, "RPBE": 4.79}}, "agreement": "r²SCAN, r²SCAN+rVV10, PBEsol and RPBE put the static binding energy from 4.79 to 5.45 eV, a spread of 12% of r²SCAN's value.", "log₁₀ of the vacancies per host atom that would trap half of the guests": {"100 °C": {"r²SCAN": -71.3, "r²SCAN+rVV10": -73.5, "PBEsol": -71.7, "RPBE": -64.6}, "400 °C": {"r²SCAN": -39.3, "r²SCAN+rVV10": -40.6, "PBEsol": -39.7, "RPBE": -35.7}, "800 °C": {"r²SCAN": -24.5, "r²SCAN+rVV10": -25.3, "PBEsol": -24.8, "RPBE": -22.3}}, "in r²SCAN": {"form": "The guest is on a site of Si, 0.11 Å from its centre.", "guest's nearest atoms' distances, Å": {"Ir": [2.57, 2.63, 2.63, 2.65, 2.65, 2.67], "Si": [2.91, 2.91, 3.33, 3.33]}, "guest's Bader charge, e": -0.17, "guest's Bader volume, Å³": 16.6, "quanta of the guest's vibrations, meV": [19, 20, 23], "relaxation volume, Å³": 8.6, "strain energy of the fixed cell, eV": 0.04, "atoms around the guest (x y z from it, Å)": "Ir 1.74 0.00 -1.89; Ir -1.11 1.88 1.47; Ir -1.11 -1.88 1.47; Ir 1.72 -1.83 0.86; Ir 1.72 1.83 0.86; Ir -1.09 0.00 -2.44; Si -2.17 -1.68 -0.94; Si -2.17 1.68 -0.94; Si -0.04 -3.33 -0.13; Si -0.04 3.33 -0.13; Si 2.66 0.00 2.19"}}}, "notes_on_the_results": {"doubts": ["In the lowest interstitial at least one of the host's atoms has left its own site, which may take a high barrier. The values assume that such an atom stays near, though it may go off altogether and leave the guest with a vacancy.", "The fixed cell holds 0.34 eV of strain with the lowest interstitial, and in a larger one its energy would probably be lower by half of that or more."]}, "run_times": ["a perfect crystal, relaxed in r²SCAN in VASP, 4 runs (1 to 8 atoms): 74 to 867 s each on 32 vCPUs (AMD EPYC, Intel Xeon).", "a perfect crystal, relaxed in PBEsol in VASP, 3 runs (1 to 8 atoms): 35 to 683 s each on 32 vCPUs (AMD EPYC).", "a perfect crystal, relaxed in RPBE in VASP, 3 runs (1 to 8 atoms): 33 to 605 s each on 32 vCPUs (AMD EPYC, Intel Xeon).", "a perfect crystal, relaxed in r²SCAN+rVV10 in VASP, 3 runs (1 to 8 atoms): 77 to 1,125 s each on 32 vCPUs (AMD EPYC).", "a reference gas, relaxed in r²SCAN in VASP, with its vibrations, 3 runs (2 atoms): 171 to 225 s each on 16 vCPUs (AMD EPYC).", "a reference gas, relaxed in PBEsol in VASP, with its vibrations, 3 runs (2 atoms): 78 to 195 s each on 16 vCPUs (AMD EPYC).", "a reference gas, relaxed in RPBE in VASP, with its vibrations, 3 runs (2 atoms): 80 to 177 s each on 16 vCPUs (AMD EPYC).", "a reference gas, relaxed in r²SCAN+rVV10 in VASP, with its vibrations, 3 runs (2 atoms): 389 to 766 s each on 16 vCPUs (AMD EPYC).", "single points in r²SCAN and r²SCAN+rVV10 in VASP, with Bader charges by critic2, and r²SCAN's levels on the fine mesh, 14 runs (95 to 97 atoms): 1,524 to 5,521 s each on 32 vCPUs (AMD EPYC, Intel Xeon).", "a PBEsol single point in VASP, on the coarse mesh, 14 runs (95 to 97 atoms): 314 to 618 s each on 16 vCPUs (AMD EPYC, Intel Xeon).", "a RPBE single point in VASP, on the coarse mesh, 14 runs (95 to 97 atoms): 350 to 1,139 s each on 16 vCPUs (AMD EPYC, Intel Xeon).", "a search for forms and paths with the learned potential PET-OMat-S 1.0, which only proposes structures (97 atoms): 927 s on 8 vCPUs (AMD EPYC).", "a search for forms and paths with the learned potential PET-MAD-S 1.6, which only proposes structures (97 atoms): 1,143 s on 8 vCPUs (AMD EPYC).", "the choice of the next runs, with any further paths from the learned potential PET-OMat-S 1.0, 13 runs: 3 to 288 s each on 4 vCPUs (AMD EPYC, Intel Xeon).", "a r²SCAN single point in VASP, to screen a proposed structure, 112 runs (95 to 97 atoms): 313 to 935 s each on 16 vCPUs (AMD EPYC, Intel Xeon).", "a r²SCAN relaxation in VASP, with the guest's force constants, 10 runs (96 to 97 atoms): 936 to 3,612 s each on 32 vCPUs (AMD EPYC, Intel Xeon).", "a r²SCAN search for a saddle in VASP, with the guest's force constants and a descent to its ends, 8 runs (97 atoms): 3,475 to 17,031 s each on 32 vCPUs (AMD EPYC, Intel Xeon).", "PBEsol single points in VASP, with and without spin, 4 runs (96 to 97 atoms): 1,036 to 1,371 s each on 16 vCPUs (AMD EPYC, Intel Xeon).", "a search for single sites' forms with the learned potential PET-MAD-S 1.6, which only proposes structures, 2 runs (95 atoms): 668 to 902 s each on 4 vCPUs (AMD EPYC).", "a search for single sites' forms with the learned potential PET-OMat-S 1.0, which only proposes structures, 2 runs (95 atoms): 677 to 725 s each on 4 vCPUs (AMD EPYC).", "a r²SCAN relaxation in VASP, 2 runs (95 atoms): 833 to 887 s each on 32 vCPUs (AMD EPYC, Intel Xeon).", "a search for the guest's forms at a vacancy with the learned potential PET-OMat-S 1.0, which only proposes structures, 4 runs (96 atoms): 114 to 403 s each on 8 vCPUs (AMD EPYC).", "a search for the guest's forms at a vacancy with the learned potential PET-MAD-S 1.6, which only proposes structures, 2 runs (96 atoms): 160 to 197 s each on 8 vCPUs (AMD EPYC, Intel Xeon)."]}